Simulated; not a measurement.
{"film": "amorphous In–Zn oxide (In:Zn = 2:1)", "defect": "one F in place of an O", "series": "F atoms in place of O in amorphous In–Zn oxide (In:Zn = 2:1), from site to site", "method": "Plane-wave PAW DFT in our DFT code, at the one k-point (¼, ¼, ¼) and at the film's own fixed lattice. r²SCAN found the structures, with the middle of a smooth cutoff at 330 eV in the searches and then at 540 eV. HSE06, DD-PBE0 and HISS are single points at those structures, at 510 eV. DD-PBE0 has 1/ε∞ = 0.246 of exact exchange, by the film's calculated ε∞, and HISS is a double range-separated hybrid. An even number of electrons was relaxed without spin, and then tested for a lower magnetic state in r²SCAN, but not in the hybrids. \"HSE06, relaxed\" is no single point, but has each structure converged again in HSE06. At each charge DFT relaxed starting structures about the site. Where a first round of those gave a form of the wanted sort, with an even number of electrons, a learned potential proposed more. The lowest form of that sort was taken, which needn't be the lowest in the cell. Where hops were searched, it then settled, step by step, into any lower minimum that it reaches with its charge kept, either over less than 0.2 eV or, if that minimum is no hop away, by a way no higher than its lowest hop. The film wasn't annealed about it. At +1 it's the ion F⁻ at the chosen O's site, or within 2.5 Å of it. At −1, r²SCAN searched for a form that traps two further electrons on metals, of which one lies within 4.2 Å of that site or of the ion. Where there is none, or the level (+1/−1) lies over the conduction edge, it's a shallow donor as far as this search shows, and any such trap is at most metastable. Its starts had the ion at or beside its site, so that form and level are for an ion that has had no time to diffuse away. Parting into a neutral vacancy and a distant ion is often lower, and is estimated apart, where both were calculated. That adds the vacancy's formation energy to that of the added ion that is its cell's lowest in r²SCAN, with no interaction or barrier. Charge 0 wasn't searched, since all three traps of one electron that we tested gave it to the band in a larger cell. A hop moves the defect by over 1.5 Å, or changes which anions are bonded to each other. It keeps its charge all the way, and in r²SCAN has a barrier back of at least 0.15 eV. Ways on which the charge leaves for a band weren't aimed at, and don't count. A move of under 2.5 Å counts only if the ion both loses a metal and gains one. Changing places with an O was hardly searched. A hop may only cross the void that it's in, and leaving that can take several times as much, so the lowest doesn't show how mobile it is. Its hops were aimed at places between the film's atoms. Most leave its own site vacant, though an O may move in. Those by way of a second vacancy, which may be far lower, weren't searched. A hop's barrier is r²SCAN's highest saddle over the start, with no zero-point energy or correction for images. Where it has several, those within 0.1 eV of that one were tested too, and some lower ones, as where its prefactor is large. Its rate adds the waiting time over any of them that lengthens the wait by a quarter or more in some method. An untested one may still be the slowest. A rate is along that one way, and counts no time in any minimum but the start. A hop's end may fall further. A single hop may be undone, so these aren't the activation energies of diffusion. Climbing-image nudged elastic bands (NEBs) ran towards the likeliest neighbouring minima. A saddle was sought at each hump, and any that converged was relaxed down both sides, until saddles, or NEBs with no hump, joined the two ends, or a few rounds had run. The lowest hops found are given, with each sort of end in turn. Rates are from harmonic transition-state theory with quantum modes and no thermal expansion, times Skodje and Truhlar's tunnelling factor for a parabolic barrier. A prefactor is one saddle's rate divided by exp(−barrier/kT), so it includes the zero-point energy, which the barrier leaves out. Every method's rate has r²SCAN's prefactor, in which any other mode within 15 cm⁻¹ of zero counts as 15. The modes are the whole cell's, at the lower cutoff. Structures and charges are r²SCAN's. A way that was still unjoined after a few rounds of NEBs was dropped, unless those put it under every joined hop, in which case more were run. In, Ga and Zn count as bonded to O, F or N within 2.65, 2.35 and 2.5 Å, and to Cl within 0.35 more. Two anions are bonded within 2.1 Å, or 2.3 with Cl. A metal's count of O leaves out an added O₂. Its bond to O is broken or made if it passes that length by 0.15 Å on both sides.", "film's_making": "The film is modelled by 8 cubic, periodic and stoichiometric cells of 168 atoms, with no surface and no hydrogen of their own. A learned potential cooled each from a melt, at 30 K/ps from 1,900 to 700 K, at no pressure. Most compositions were cooled more slowly, but those like this one then tend to crystallise. r²SCAN relaxed the cells to zero pressure, though a cube keeps a shear stress of about 1 GPa, and aged them: it put a vacancy (neutral, and +2) or a proton at each O, or a hydride beside each metal atom, relaxed, undid that and relaxed again, and kept any form that was over 0.04 eV lower with no O–O or metal–metal bond. A wider search can still find lower ones. A sputtered or ALD film isn't made so, and its structure may differ.", "known_errors": "At 14 sites of seven such defects in two compositions, r²SCAN's search was repeated with about twice the starts and paths. Two, of F and Cl in an O's place, found lower starts and hadn't ended. Of the others' 14 lowest barriers, eight stayed within 0.05 eV, and six fell, by 3 to 23%, so a lower hop is often missed. Converged again in cells four times as large, in r²SCAN at the lower cutoff, 13 barriers moved by 0.06 eV (root mean square; 4% of their mean), and one of them by about 20%. Another, which moves 26 atoms, didn't converge there. At the same structures, 94 r²SCAN barriers, none of them O₂'s, differed in VASP by 0.05 eV (root mean square; 4% of their mean), and the oxide ion's by 9%. Against the RPA at the same structures, 131 barriers of F, Cl, N₂ and the oxide ion differed by 8% in r²SCAN, 4% in HSE06, 5% in DD-PBE0 and 14% in HISS (root mean squares, over their mean of 1.3 eV). These defects' prefactors weren't tested, and nor was the harmonic approximation.", "lab_check": "We know of no measured barrier or rate that is surely this defect's, so these values are unchecked.", "cell": {"atoms": "In48 Zn24 O96", "side_Å": 13.05, "film's_density_g/cm³": 6.48}, "site": "cell 1, site 95 (In3), an O that was chosen at random, apart from its cell's others", "charges": [{"charge": "+1", "start": {"it_is": "a fluoride ion", "its_anions": [{"atom": "F", "its_metals_(and_how_many_O_each_has)": "In at 2.11 Å (5 O), In at 2.13 Å (4 O)", "Bader_charge_e": -0.79}]}, "search": "36 relaxations at neighbouring places, 26 NEBs and 19 saddles, some of which may be the same", "hops": [{"hop": "F changes places with an O", "its_move_Å": 2.94, "its_metals": {"kept": "none", "lost": "In2", "gained": "In2Zn"}, "from_its_site_at_the_start_and_the_end_Å": [0.9, 3.0], "an_O_ends_within_1_Å_of_where_it_was": true, "saddles_on_the_way": 5, "film's_change": {"furthest_move": "O by 2.94 Å", "move_over_0.5_Å": "7 O, 1 F, 1 Zn and 3 In", "bonds_broken": "5 In–O and 5 Zn–O", "bonds_made": "4 In–O and 2 Zn–O"}, "saddle": {"its_unstable_mode_moves_most": "F", "its_anions": [{"atom": "F", "its_metals_(and_how_many_O_each_has)": "In at 2.11 Å (5 O), In at 2.19 Å (4 O), In at 2.64 Å (5 O)", "Bader_charge_e": -0.81}], "atoms_within_3.5_Å_of_the_moving_F_xyz": "F 0.00 0.00 0.00; In 1.96 -0.79 0.06; In -2.11 0.56 0.13; O -1.94 -0.56 -1.61; O 1.51 -0.17 2.13; In -1.11 -2.35 -0.48; O 1.00 -2.74 -0.13; O -2.00 -0.55 2.10; O 1.09 2.89 0.40; In -0.21 -1.45 2.90; O -2.04 2.54 -0.37; In 1.11 1.98 2.40; O 2.41 -1.16 -2.02; In 2.16 2.30 -1.24; O 3.27 0.84 -0.32", "imaginary_wavenumber_cm⁻¹": 85}, "end": {"it_is": "a fluoride ion", "its_anions": [{"atom": "F", "its_metals_(and_how_many_O_each_has)": "In at 2.22 Å (5 O), Zn at 2.23 Å (3 O), In at 2.34 Å (5 O)", "Bader_charge_e": -0.81}]}, "end_over_the_start_eV": {"r²SCAN": -0.28, "HSE06": -0.35, "DD-PBE0": -0.35, "HISS": -0.45, "HSE06, relaxed": -0.35}, "barrier_eV": {"r²SCAN": 1.64, "HSE06": 1.68, "DD-PBE0": 1.68, "HISS": 1.75, "HSE06, relaxed": 1.68}, "barrier's_range_across_methods": {"eV": 0.11, "percent_of_their_mean": 6}, "zero-point_change_eV": -0.01, "rates": {"100 °C": {"prefactor_THz": 9.0, "log10_of_the_rate_per_second": {"r²SCAN": -9.2, "HSE06": -9.7, "DD-PBE0": -9.7, "HISS": -10.7, "HSE06, relaxed": -9.7}, "range_in_decades": 1.4}, "250 °C": {"prefactor_THz": 9.6, "log10_of_the_rate_per_second": {"r²SCAN": -2.8, "HSE06": -3.2, "DD-PBE0": -3.2, "HISS": -3.9, "HSE06, relaxed": -3.2}, "range_in_decades": 1.0}, "400 °C": {"prefactor_THz": 9.9, "log10_of_the_rate_per_second": {"r²SCAN": 0.7, "HSE06": 0.4, "DD-PBE0": 0.5, "HISS": -0.1, "HSE06, relaxed": 0.4}, "range_in_decades": 0.8}}}], "barriers_of_the_other_hops_that_were_found,_in_r²SCAN_at_the_lower_cutoff_eV": [1.94, 2.25, 2.26, 3.41], "notes": ["While its hops were searched, it settled 0.08 eV under the first search's lowest form, in r²SCAN, and they start from there.", "r²SCAN's search also met a minimum 0.29 eV under the start, with the defect 2.9 Å away and 18 of the atoms moved by over 0.5 Å. That may be a gain of the film's own."]}], "note_on_the_runs": "A run of rough relaxations has up to four, with the time of all and the steps of the longest.", "run_times": ["rough r²SCAN relaxations of a search, in our DFT code, 10 runs (168 atoms): 214 to 990 s each on 4 vCPUs (AMD EPYC, Intel Xeon).", "rough r²SCAN bands, with their saddles and descents, in our DFT code, 26 runs (168 atoms): 185 to 2,511 s each on 4 vCPUs (AMD EPYC, Intel Xeon).", "r²SCAN saddle search and single point, in our DFT code (168 atoms): 531 s on 8 vCPUs (Intel Xeon).", "single points in HSE06, DD-PBE0, HISS, with the search for lower states, in our DFT code, 2 runs (168 atoms): 38 to 57 s each on one H100.", "HSE06 saddle search and single point, in our DFT code (168 atoms): 31 s on one H100.", "r²SCAN relaxation and single point, in our DFT code (168 atoms): 189 s on 8 vCPUs (AMD EPYC).", "HSE06 relaxation and single point, in our DFT code (168 atoms): 23 s on one H100.", "the whole cell's rough r²SCAN force constants, by finite differences, in our DFT code, 2 runs (168 atoms): 198 to 217 s each on one H100."]}